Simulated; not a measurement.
{"series": "Light impurities in Nb, at vacancies", "what_changes": "the guest", "about": "These values are gathered from the members' own records, and the series may have further members that aren't given here. A pair of members is compared in the methods that have both. The methods disagree on it if two put it in opposite orders, each by more than any stated margin, and it's otherwise too close to tell if one is within that margin. Signs are counted likewise. A percentage is null where the mean size is within the margin. Agreement between methods doesn't show that they're right.", "quantities": [{"quantity": "the static solution energy from the guest's element, with the removed atom going to its own pure element, in eV", "methods_and_checks": [{"for": ["H"], "about": "Calculated in VASP, in an ideal crystal, at r²SCAN's structures, which began from learned potentials' searches. The other methods are single points. A check against measurements of hydrogen in metals met our marks for the heats of solution, solubilities and vacancies' binding or dissociation energies."}, {"for": ["B", "C", "N", "O"], "about": "Calculated in VASP, in an ideal crystal, at r²SCAN's structures, which began from learned potentials' searches. The other methods are single points. A check against measurements of B, C, N or O in metals missed our marks for the heats of solution."}, {"for": ["F", "Cl"], "about": "Calculated in VASP, in an ideal crystal, at r²SCAN's structures, which began from learned potentials' searches. The other methods are single points. We found no sound measurement for this sort of guest and host, so these values are unchecked."}], "members": [{"member": "H", "note": "The guest's element is taken as H₂ gas.", "r²SCAN": 2.04, "r²SCAN+rVV10": 2.1, "PBEsol": 2.01, "RPBE": 2.08}, {"member": "B", "note": "The guest's element is taken as α-rhombohedral B.", "r²SCAN": 1.41, "r²SCAN+rVV10": 1.4, "PBEsol": 1.4, "RPBE": 1.46}, {"member": "C", "note": "The guest's element is taken as diamond, which is not its standard state.", "r²SCAN": 1.36, "r²SCAN+rVV10": 1.48, "PBEsol": 1.67, "RPBE": 1.38}, {"member": "N", "note": "The guest's element is taken as N₂ gas.", "r²SCAN": -0.29, "r²SCAN+rVV10": -0.33, "PBEsol": -0.16, "RPBE": 0.3}, {"member": "O", "note": "The guest's element is taken as O₂ gas.", "r²SCAN": -2.24, "r²SCAN+rVV10": -2.26, "PBEsol": -1.96, "RPBE": -1.54}, {"member": "F", "note": "The guest's element is taken as F₂ gas.", "r²SCAN": -1.12, "r²SCAN+rVV10": -1.12, "PBEsol": -0.65, "RPBE": -0.47}, {"member": "Cl", "note": "The guest's element is taken as Cl₂ gas.", "r²SCAN": 0.9, "r²SCAN+rVV10": 0.78, "PBEsol": 0.89, "RPBE": 1.42}], "agreement": {"margin": 0.03, "all methods": {"on_each_member's_sign": {"agree": 6, "disagree": 1}, "on_each_pair's_order": {"agree": 19, "disagree": 2}}, "r²SCAN+rVV10 against r²SCAN": {"on_each_member's_sign": {"agree": 7, "disagree": 0}, "on_each_pair's_order": {"agree": 20, "disagree": 1}, "mean_difference": -0.00143, "mean_absolute_difference_as_percent_of_the_mean_size": 4.0, "mean_absolute_difference_in_changes_between_members_as_percent_of_their_mean_size": 4.8}, "PBEsol against r²SCAN": {"on_each_member's_sign": {"agree": 7, "disagree": 0}, "on_each_pair's_order": {"agree": 20, "disagree": 1}, "mean_difference": 0.163, "mean_absolute_difference_as_percent_of_the_mean_size": 13.2, "mean_absolute_difference_in_changes_between_members_as_percent_of_their_mean_size": 12.4}, "RPBE against r²SCAN": {"on_each_member's_sign": {"agree": 6, "disagree": 1}, "on_each_pair's_order": {"agree": 20, "disagree": 1}, "mean_difference": 0.367, "mean_absolute_difference_as_percent_of_the_mean_size": 27.5, "mean_absolute_difference_in_changes_between_members_as_percent_of_their_mean_size": 19.4}}}, {"quantity": "the static binding energy of an interstitial guest to the vacancy, positive where they attract, in eV", "methods_and_checks": [{"for": ["H"], "about": "Calculated in VASP, in an ideal crystal, at r²SCAN's structures, which began from learned potentials' searches. The other methods are single points. A check against measurements of hydrogen in metals met our marks for the heats of solution, solubilities and vacancies' binding or dissociation energies."}, {"for": ["B", "C", "N", "O"], "about": "Calculated in VASP, in an ideal crystal, at r²SCAN's structures, which began from learned potentials' searches. The other methods are single points. A check against measurements of B, C, N or O in metals missed our marks for the heats of solution."}, {"for": ["F", "Cl"], "about": "Calculated in VASP, in an ideal crystal, at r²SCAN's structures, which began from learned potentials' searches. The other methods are single points. We found no sound measurement for this sort of guest and host, so these values are unchecked."}], "members": [{"member": "H", "r²SCAN": 0.32, "r²SCAN+rVV10": 0.34, "PBEsol": 0.37, "RPBE": 0.31}, {"member": "B", "r²SCAN": 1.37, "r²SCAN+rVV10": 1.53, "PBEsol": 1.66, "RPBE": 1.21}, {"member": "C", "r²SCAN": 0.4, "r²SCAN+rVV10": 0.42, "PBEsol": 0.41, "RPBE": 0.36}, {"member": "N", "r²SCAN": 0.29, "r²SCAN+rVV10": 0.31, "PBEsol": 0.3, "RPBE": 0.26}, {"member": "O", "r²SCAN": 0.75, "r²SCAN+rVV10": 0.77, "PBEsol": 0.85, "RPBE": 0.81}, {"member": "F", "r²SCAN": 1.63, "r²SCAN+rVV10": 1.68, "PBEsol": 1.84, "RPBE": 1.73}, {"member": "Cl", "r²SCAN": 2.59, "r²SCAN+rVV10": 2.7, "PBEsol": 2.84, "RPBE": 2.66}], "agreement": {"margin": 0.03, "all methods": {"on_each_member's_sign": {"agree": 7, "disagree": 0}, "on_each_pair's_order": {"agree": 20, "disagree": 0, "too_close_to_tell": 1}}, "r²SCAN+rVV10 against r²SCAN": {"on_each_member's_sign": {"agree": 7, "disagree": 0}, "on_each_pair's_order": {"agree": 20, "disagree": 0, "too_close_to_tell": 1}, "mean_difference": 0.0571, "mean_absolute_difference_as_percent_of_the_mean_size": 5.4, "mean_absolute_difference_in_changes_between_members_as_percent_of_their_mean_size": 6.0}, "PBEsol against r²SCAN": {"on_each_member's_sign": {"agree": 7, "disagree": 0}, "on_each_pair's_order": {"agree": 20, "disagree": 0, "too_close_to_tell": 1}, "mean_difference": 0.131, "mean_absolute_difference_as_percent_of_the_mean_size": 12.5, "mean_absolute_difference_in_changes_between_members_as_percent_of_their_mean_size": 14.1}, "RPBE against r²SCAN": {"on_each_member's_sign": {"agree": 7, "disagree": 0}, "on_each_pair's_order": {"agree": 20, "disagree": 0, "too_close_to_tell": 1}, "mean_difference": -0.00143, "mean_absolute_difference_as_percent_of_the_mean_size": 6.4, "mean_absolute_difference_in_changes_between_members_as_percent_of_their_mean_size": 10.4}}}]}